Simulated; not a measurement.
{"property": "how strain changes a point defect's energies", "host": "monoclinic HfO2", "formula": "HfO2", "defect": "Te on a site of O", "symbol": "Te_O", "method": "Plane-wave PAW DFT, in a supercell of 144 sites with one k-point away from Γ, Gaussian smearing of 0.01 eV and no symmetry, at 0 K and without vibrations, dispersion or spin–orbit coupling. Each charge starts from its own lowest site, structure and spin, which a search of many sites, rebonded shapes and random moves had found in r²SCAN and HSE06, without strain. HSE06 relaxed the atoms to 0.005 eV/Å without strain, and to 0.01 at each strain of the series. DD-r²SCAN and r²SCAN each moved the atoms again, without strain. Each method has its own lattice and elastic constants, and its cutoff's middle is 510 eV in HSE06, 570 eV in DD-r²SCAN and 570 eV in r²SCAN. DD-r²SCAN is a dielectric-dependent global hybrid on r²SCAN, whose 22.0% of exact exchange is the inverse of r²SCAN's optical permittivity. Each relaxed cell was searched for lower electronic states, with an open shell's net spin held. A strained one starts from the unstrained structure and magnetic order, so another form may come lower under strain. Dipoles come from the stress less the perfect supercell's, averaged over the defect's own symmetry. Charged formation energies have Kumagai and Oba's correction, with r²SCAN's static permittivity and its slope in the strain. Their dipoles take the band edge's own slope, in place of the program's estimated offset.", "known_error": "Against measurements, and as a share of their mean size, HSE06 missed the volumes of 12 dopants in Si, Ge, GaAs and diamond by 20% on average, the pressure shifts of 16 levels in Si, Ge, GaAs and InP by 19%, and the traceless dipoles of 6 defects in Si and diamond by 26%, with every clear sign right. Most of those levels' shifts are largely the band's own. No other host was checked, and so no oxide or nitride.", "definitions": "Strain and stress are positive in tension. The conventional cell's a lies along x and its b in the plane of x and y, and tensors are listed as xx, yy, zz, yz, xz and xy. The elastic dipole is minus the formation energy's slope in the strain, with the atoms' chemical potentials fixed. The relaxation volume is that energy's slope in the pressure, where 1 Å³ is 6.24 meV/GPa. It's the crystal's change of volume at a fixed number of sites. An atom's listed neighbours are only its nearest, and may leave out bonds that are over about a tenth longer. A charged defect's values depend on where its electrons go, and have the Fermi level tied to the valence band's top unless they name the conduction band. Where a strain splits either edge, dipoles and slopes take its mean, while the series takes the highest valence state and the lowest conduction one. Under biaxial strain the crystal is a film on the named plane with a free face, and under uniaxial stress a bar along the named direction with free sides, both by linear elasticity. The values hold only for the printed form and its copies under the host's symmetry. Any form on an unlike site or along an unlike bond wasn't strained, though it can lie close in energy and have slopes of the other sign.", "notes": ["By the search it can also take the charge +4, +6 and +8, at which it wasn't strained.", "All the methods share a supercell and k-point that needn't have the host's symmetry. Where an unpaired electron has nearly equal orbitals to choose from, that can pick one or turn the dipole."], "host_crystal": {"space_group": "P2_1/c", "a_b_c_Å": {"HSE06": [5.127, 5.174, 5.302], "DD-r²SCAN": [5.102, 5.164, 5.274], "r²SCAN": [5.113, 5.182, 5.295]}, "β_in_HSE06_degrees": 99.6, "volume_per_atom_Å3": {"HSE06": 11.56, "DD-r²SCAN": 11.42, "r²SCAN": 11.53}, "bulk_modulus_GPa": {"HSE06": 209, "DD-r²SCAN": 202, "r²SCAN": 195}, "elastic_constants_in_HSE06_GPa": {"C11": 358, "C12": 180, "C13": 107, "C15": 45, "C22": 421, "C23": 174, "C25": -9, "C33": 305, "C35": 2, "C44": 97, "C46": -11, "C55": 101, "C66": 141}, "band_gap_eV": {"HSE06": 5.72, "DD-r²SCAN": 6.59, "r²SCAN": 4.59}, "gap_under_pressure_meV_per_GPa": {"HSE06": 0.4, "DD-r²SCAN": 7.8, "r²SCAN": 5.4}, "dipole_to_add_per_unit_charge_for_the_conduction_band_in_HSE06_eV": [0.9, 1.7, -2.1, 0.0, -2.7, 0.0]}, "states": [{"charge": 2, "net_spin_μB": 0, "structure_in_HSE06": {"point_group_within_0.1_Å": "1", "in_words": "One Te lies between the sites, with 2 O at 2.15 to 2.19 Å and 3 Hf at 2.60 to 2.81 Å. A site of O, which in the perfect crystal has 3 neighbours at a mean 2.08 Å, is empty, with 2 Hf at 2.21 to 2.33 Å and 1 Hf at 2.50 Å from its middle. The host's other largest moves are Hf by 0.52 Å and Hf by 0.30 Å.", "nearest_atoms_Å": ["Te -0.06 -0.37 0.63", "O 0.62 -2.37 0.23", "O -0.43 1.32 1.97", "Hf -0.70 -0.35 -2.57", "Hf -1.31 2.10 0.13", "Hf 2.29 -0.73 -0.42", "Hf -1.67 -0.38 2.82"]}, "Bader_charges_and_volumes_in_HSE06": "Te +0.16 e and 21.9 Å³; the perfect host's Hf +2.77 e and 9.8 Å³; the perfect host's O -1.39 e and 12.5 Å³", "elastic_dipole_eV": {"HSE06": [21.0, 30.5, 15.3, -2.6, -0.8, 0.1], "DD-r²SCAN": [20.6, 31.3, 13.6, -2.9, -0.4, 0.2], "r²SCAN": [20.4, 30.5, 13.6, -2.8, -0.3, 0.0]}, "relaxation_volume_Å3": {"HSE06": 15.1, "DD-r²SCAN": 13.9, "r²SCAN": 14.5}, "relaxation_volume_with_the_Fermi_level_at_the_conduction_band_Å3": {"HSE06": 15.2, "DD-r²SCAN": 16.4, "r²SCAN": 16.2}, "slopes_of_the_formation_energy": {"meV_per_%_of_biaxial_strain": {"(0 0 1)": {"HSE06": -377, "DD-r²SCAN": -391, "r²SCAN": -381}}, "meV_per_%_of_strain_under_uniaxial_stress": {"[1 0 0]": {"HSE06": -77, "DD-r²SCAN": -71, "r²SCAN": -74}}}}, {"charge": 0, "net_spin_μB": 0, "structure_in_HSE06": {"point_group_within_0.1_Å": "1", "in_words": "One Te has 2 Hf at 2.57 to 2.59 Å, 9 O at 2.69 to 3.11 Å, 2 Hf at 2.79 to 2.90 Å and 2 Hf at 3.22 to 3.34 Å, and lies 0.95 Å from a site of O, which in the perfect crystal has 3 neighbours at a mean 2.08 Å. The host's other largest moves are O by 0.61 Å, O by 0.48 Å, Hf by 0.46 Å and Hf by 0.43 Å.", "nearest_atoms_Å": ["Te 0.00 0.00 0.00", "Hf 2.40 0.76 -0.51", "Hf -1.18 -2.30 0.06", "O 1.09 2.46 0.09", "Hf -0.49 0.26 -2.74", "O -0.45 -1.67 2.22", "Hf -1.37 0.15 2.55", "O -2.06 -0.98 -1.73", "O -2.10 1.68 1.16", "O -1.64 1.84 -1.55", "O -2.65 -0.95 0.95", "O 2.75 -0.80 0.92", "O 1.34 1.25 -2.39", "O 0.36 1.28 2.81", "Hf -3.13 0.59 -0.51", "Hf -0.86 3.23 -0.09"]}, "Bader_charges_and_volumes_in_HSE06": "Te -0.85 e and 25.3 Å³", "elastic_dipole_eV": {"HSE06": [23.9, 33.7, 8.9, -4.9, 3.1, 11.3], "DD-r²SCAN": [24.4, 34.3, 8.8, -4.8, 3.4, 11.8], "r²SCAN": [23.8, 33.6, 9.1, -4.4, 3.2, 11.3]}, "relaxation_volume_Å3": {"HSE06": 13.4, "DD-r²SCAN": 12.6, "r²SCAN": 13.2}, "slopes_of_the_formation_energy": {"meV_per_%_of_biaxial_strain": {"(0 0 1)": {"HSE06": -483, "DD-r²SCAN": -493, "r²SCAN": -476}}, "meV_per_%_of_strain_under_uniaxial_stress": {"[1 0 0]": {"HSE06": -84, "DD-r²SCAN": -82, "r²SCAN": -81}}}}, {"charge": -1, "net_spin_μB": 1, "structure_in_HSE06": {"point_group_within_0.04_Å": "1", "in_words": "One Te has 2 Hf at 2.58 Å, 9 O at 2.68 to 3.12 Å, 2 Hf at 2.79 to 2.92 Å and 2 Hf at 3.28 to 3.40 Å, and lies 0.93 Å from a site of O, which in the perfect crystal has 3 neighbours at a mean 2.08 Å. The host's other largest moves are O by 0.62 Å, Hf by 0.51 Å, O by 0.44 Å and Hf by 0.42 Å. The largest moments, in μB, are 0.38 on Hf.", "nearest_atoms_Å": ["Te 0.00 0.00 0.00", "Hf -1.24 -2.27 0.04", "Hf 2.35 0.90 -0.55", "O 0.96 2.50 0.13", "Hf -0.53 0.30 -2.73", "O -0.52 -1.65 2.22", "Hf -1.43 0.18 2.54", "O -2.12 -0.95 -1.73", "O -1.69 1.86 -1.54", "O -2.16 1.70 1.15", "O 2.71 -0.76 0.92", "O -2.70 -0.92 0.94", "O 1.28 1.33 -2.39", "O 0.29 1.31 2.82", "Hf -3.18 0.62 -0.51", "Hf -0.93 3.27 -0.07"]}, "Bader_charges_and_volumes_in_HSE06": "Te -0.87 e and 25.5 Å³", "elastic_dipole_eV": {"HSE06": [27.4, 32.6, 10.9, -4.6, 0.3, 9.3], "DD-r²SCAN": [28.8, 33.1, 12.9, -4.5, 0.3, 9.5], "r²SCAN": [27.6, 32.6, 11.8, -4.2, 0.5, 9.5]}, "relaxation_volume_Å3": {"HSE06": 15.5, "DD-r²SCAN": 16.3, "r²SCAN": 16.1}, "relaxation_volume_with_the_Fermi_level_at_the_conduction_band_Å3": {"HSE06": 15.4, "DD-r²SCAN": 15.0, "r²SCAN": 15.2}, "slopes_of_the_formation_energy": {"meV_per_%_of_biaxial_strain": {"(0 0 1)": {"HSE06": -499, "DD-r²SCAN": -495, "r²SCAN": -487}}, "meV_per_%_of_strain_under_uniaxial_stress": {"[1 0 0]": {"HSE06": -133, "DD-r²SCAN": -143, "r²SCAN": -134}}}}], "levels": [{"transition": "(+2/0)", "above_the_valence_band_eV": {"HSE06": 2.9, "DD-r²SCAN": 3.28, "r²SCAN": 2.13}, "growth_of_its_distance_from_the_valence_band_meV_per_GPa": {"HSE06": -5, "DD-r²SCAN": -4, "r²SCAN": -4}, "growth_of_its_distance_from_the_conduction_band_meV_per_GPa": {"HSE06": 5, "DD-r²SCAN": 12, "r²SCAN": 9}}, {"transition": "(0/-1)", "above_the_valence_band_eV": {"HSE06": 5.37, "DD-r²SCAN": 5.92, "r²SCAN": 4.54}, "growth_of_its_distance_from_the_valence_band_meV_per_GPa": {"HSE06": 13, "DD-r²SCAN": 23, "r²SCAN": 18}, "growth_of_its_distance_from_the_conduction_band_meV_per_GPa": {"HSE06": -12, "DD-r²SCAN": -15, "r²SCAN": -13}}], "agreement_of_the_methods": "Each of the defect's volumes and slopes has 3 methods. Of the 15 that aren't close to zero, they agree on every sign, and their range is a median 7% of the largest size. They agree on the order of the charges' volumes.", "series_in_HSE06": {"hydrostatic_pressure": {"volume_change_%": [-1.5, 0.0, 1.5], "pressure_GPa": [3.05, 0.0, -3.16], "band_gap_eV": [5.732, 5.718, 5.723], "charge_+2": {"change_in_formation_energy_meV": [272, 0, -314], "the_same_at_the_conduction_band_meV": [299, 0, -305], "mean_distance_from_Te_to_its_2_nearest_O_Å": [2.176, 2.17, 2.167]}, "charge_0": {"change_in_formation_energy_meV": [253, 0, -277], "mean_distance_from_Te_to_its_3_nearest_Hf_Å": [2.643, 2.65, 2.657]}, "charge_-1": {"change_in_formation_energy_meV": [300, 0, -309], "mean_distance_from_Te_to_its_3_nearest_Hf_Å": [2.645, 2.652, 2.659]}, "(+2/0)_above_the_valence_band_eV": [2.89, 2.9, 2.918], "(0/-1)_above_the_valence_band_eV": [5.416, 5.368, 5.336]}, "biaxial_strain_on_(0 0 1)": {"strain_%": [-2.0, -1.0, 0.0, 1.0, 2.0], "stress_GPa": [-8.91, -4.41, 0.0, 4.24, 8.28], "volume_change_per_unit_strain": 1.08, "band_gap_eV": [5.882, 5.782, 5.718, 5.67, 5.63], "rise_of_the_valence_top_beyond_its_mean_slope_meV": [-37, -8, 0, -7, -28], "charge_+2": {"change_in_formation_energy_meV": [698, 363, 0, -388, -799], "the_same_at_the_conduction_band_meV": [1026, 491, 0, -485, -975], "mean_distance_from_Te_to_its_2_nearest_O_Å": [2.156, 2.164, 2.17, 2.176, 2.181]}, "charge_0": {"change_in_formation_energy_meV": [993, 488, 0, -479, -953], "mean_distance_from_Te_to_its_3_nearest_Hf_Å": [2.645, 2.646, 2.65, 2.656, 2.665]}, "charge_-1": {"change_in_formation_energy_meV": [1051, 509, 0, -492, -974], "mean_distance_from_Te_to_its_3_nearest_Hf_Å": [2.644, 2.647, 2.652, 2.658, 2.667]}, "(+2/0)_above_the_valence_band_eV": [3.047, 2.962, 2.9, 2.854, 2.822], "(0/-1)_above_the_valence_band_eV": [5.426, 5.39, 5.368, 5.356, 5.348]}, "uniaxial_stress_along_[1 0 0]": {"strain_%": [-1.0, 0.0, 1.0], "stress_GPa": [-2.48, 0.0, 2.59], "volume_change_per_unit_strain": 0.49, "band_gap_eV": [5.737, 5.718, 5.7], "charge_+2": {"change_in_formation_energy_meV": [69, 0, -84], "the_same_at_the_conduction_band_meV": [106, 0, -121], "mean_distance_from_Te_to_its_2_nearest_O_Å": [2.177, 2.17, 2.164]}, "charge_0": {"change_in_formation_energy_meV": [76, 0, -93], "mean_distance_from_Te_to_its_3_nearest_Hf_Å": [2.647, 2.65, 2.654]}, "charge_-1": {"change_in_formation_energy_meV": [125, 0, -141], "mean_distance_from_Te_to_its_3_nearest_Hf_Å": [2.649, 2.652, 2.655]}, "(+2/0)_above_the_valence_band_eV": [2.903, 2.9, 2.895], "(0/-1)_above_the_valence_band_eV": [5.418, 5.368, 5.32]}}, "run_times": ["HSE06 relaxation and search for lower states of the perfect supercell, in the DFT code (144 atoms): 42 s on one H200.", "HSE06 relaxation and search for lower states, in the DFT code, 3 runs (144 atoms): 44 to 48 s each on one H100.", "HSE06 relaxations and searches for lower states under strain of the perfect supercell, in the DFT code, 2 runs (144 atoms): 76 to 92 s each on one H200.", "HSE06 relaxations and searches for lower states under strain of the perfect supercell, in the DFT code (144 atoms): 138 s on one H100.", "HSE06 relaxations and searches for lower states under strain, in the DFT code, 3 runs (144 atoms): 291 to 328 s each on one H100.", "DD-r²SCAN relaxation and search for lower states of the perfect supercell, in the DFT code (144 atoms): 56 s on one H200.", "DD-r²SCAN relaxation and search for lower states, in the DFT code, 3 runs (144 atoms): 64 to 81 s each on one H100.", "r²SCAN relaxation and search for lower states of the perfect supercell, in the DFT code (144 atoms): 178 s on 16 vCPUs (AMD EPYC).", "r²SCAN relaxation and search for lower states, in the DFT code, 3 runs (144 atoms): 191 to 939 s each on 16 vCPUs (AMD EPYC, Intel Xeon)."]}